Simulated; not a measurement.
{"reaction": "MoCl2I2 + HI → MoClI3 + HCl", "what": "Protolysis in the gas: the I of HI takes the place of Cl on Mo, and that leaves with its H.", "about": "One reaction of two uncharged molecules in the gas. The first is a precursor for atomic layer or chemical vapour deposition, a fragment of one or the product of its earlier exchanges, and the other a co-reactant, etchant, by-product or radical that it may meet. Such reactions run where doses overlap, and are only analogues of those on a surface. The reaction was listed by rule, so the same pair may react faster in another way, and its molecules may never have been made. Each is taken as a monomer, though some, such as BH3 and many of Al's, dimerise. Formulas show which atoms are joined, and no multiple bonds.", "method": {"program": "PySCF 2.15.1, in Gaussian basis sets with density fitting. Elements beyond Kr have scalar-relativistic core potentials, and lighter ones no relativity.", "search": "The learned potential OrbMol-v2 searched each molecule's shapes, conformers and spins. It sought the path from random guesses with the bonds half made, and by drawing the free molecules together, and followed each saddle down on both sides. Isomers of one complex are taken to interconvert freely.", "structures": "The lowest few forms of each molecule and the lowest path's saddles were relaxed in ωB97X-D3(BJ), in def2-TZVP with def2-SVP on C and H. So were that path's intermediates, and the reactants' complex and the deepest one where the potential binds them by over 34 kJ/mol, in one whole spin. That functional also gave the harmonic vibrations (by finite differences), the dipoles, the Mayer bond orders and the Hirshfeld charges, whose free atoms are spherical, spin-restricted Hartree–Fock ones.", "energies": "Single points on those structures in def2-TZVPD, with no counterpoise correction. ωB97M-V is the main method, and each molecule has the spin that is lowest in it. Open shells are unrestricted, and so is a singlet saddle, pair's complex or molecule with a partly filled d shell, where ωB97X-D3(BJ) finds that lower. Those states were tested for stability only in that functional, from which the others start. The d⁰ molecules of Cr, Ru and Os were tested too, unless a doubt says otherwise, but are taken as open shells only where all four functionals prefer that by 8 kJ/mol or more, since exact exchange favours it. Other singlet molecules are restricted and untested. r²SCAN has no exact exchange, and usually puts barriers too low. Spin–orbit coupling is left out, but for the levels of free O, OH and halogen atoms, which are from separate first-order PBE0 runs in our DFT code.", "CCSD(T)": "On restricted Hartree–Fock orbitals with a frozen core, in def2-TZVPP, plus MP2's change on going to def2-QZVPP. It isn't extrapolated to a complete basis. Transition metals' outer s and p shells, and the d shells of Ga to Br and In to I, are correlated in these valence bases with no counterpoise correction, which overbinds their saddles and complexes (by up to 26 kJ/mol, or 39%, in a few tests in MP2).", "thermal_terms": "Ideal gases at 1 bar, of rigid rotors with unscaled harmonic vibrations, each in one conformer. The entropy of modes under about 100 cm⁻¹ is damped by Grimme's formula. All the methods share these terms.", "rates": "Transition-state theory from the free reactants over each saddle, with Eckart's tunnelling. That is in series with their meeting, as hard spheres 5 Å across, and with the products' parting, by detailed balance with such a meeting (or for a single product, with its falling apart at kT/h). They're forward rates, in the limit of high pressure, with any complex in a steady state. An error of 10 kJ/mol changes one eightfold at 300 °C. The shared entropies' error can be tenfold too, and isn't in the spread."}, "known_errors": ["Against measurements on small molecules, ωB97M-V missed three of our five marks. Its reaction enthalpies are off by 7 kJ/mol on average (8%) in 27 cases with no transition metal, which passed, and by 20 (24%) in 14 with one, which missed. Its 16 rates of abstraction are off threefold on average, which passed. Its 12 other rates are off twentyfold, and their changes between like cases by 106%, which missed. The worst are its only two of transition metals: Ti(NMe2)4 with NH3 is ten million times too slow, for no known reason, and Fe(CO)4 with H2, which changes spin, 20,000 times too fast. Its 20 activation energies are off by 7 kJ/mol (42%), which missed. In that order CCSD(T), which lacks that Ti case, is off by 6%, 16%, elevenfold, eightfold and 21%. Four more cases have no calculated rate. Nearly all the rates are of silanes and germanes, and none is of Mo, W, Ru, Rh or Ir, nor of an exchange between centres, a silylation, an addition to an oxo or a transfer of O.", "In 47 random cases with a rate, most of them small, a separate search from other random starts gave one over ten times higher in 1 (2%), by 300,000 times, and over ten times lower in 2.", "DFT refines only the potential's lowest saddle for a stage, unless that fails. "], "molecules": {"MoCl2I2": {"spin": "triplet", "other_spins_over_it_kJ_mol": {"singlet, as one determinant that mixes spins (⟨S²⟩ is 1.00 in ωB97M-V), so the pure spin's gap can be twice this": {"ωB97M-V": 33.6, "PW6B95-D3(BJ)": 31.1, "PBE0-D3(BJ)": 34.0, "r²SCAN-D4": 40.4}}, "reacting_bonds": ["Mo–Cl 2.22 Å, order 1.13"], "charges_e": ["Mo +0.47"], "dipole_D": 0.53, "symmetry_number": 2}, "HI": {"spin": "singlet", "reacting_bonds": ["H–I 1.61 Å, order 0.99"], "dipole_D": 0.51, "symmetry_number": 1}, "MoClI3": {"spin": "triplet", "other_spins_over_it_kJ_mol": {"singlet, as one determinant that mixes spins (⟨S²⟩ is 1.01 in ωB97M-V), so the pure spin's gap can be twice this": {"ωB97M-V": 33.5, "PW6B95-D3(BJ)": 30.8, "PBE0-D3(BJ)": 33.7, "r²SCAN-D4": 40.0}}, "reacting_bonds": ["Mo–I 2.53 Å, order 1.27"], "charges_e": ["Mo +0.41"], "dipole_D": 0.52, "symmetry_number": 3}, "HCl": {"spin": "singlet", "reacting_bonds": ["H–Cl 1.28 Å, order 0.99"], "dipole_D": 1.26, "symmetry_number": 1}}, "reaction_enthalpy_at_298_K_kJ_mol": {"ωB97M-V": -3.5, "PW6B95-D3(BJ)": -11.3, "PBE0-D3(BJ)": -10.8, "r²SCAN-D4": -6.1, "CCSD(T)": -16.4, "range": "12.9 kJ/mol, 134% of their mean size", "signs": "agree"}, "of_which_zero_point_kJ_mol": 2.2, "reaction_entropy_at_298_K_J_mol_K": -9.6, "ωB97M-V_reaction_free_energy_at_1_bar_kJ_mol": {"100 °C": 0.3, "200 °C": 1.5, "300 °C": 2.8, "400 °C": 4.1}, "paths": [{"whole_spin": "triplet", "tries": 192, "path": "The lowest found. A lower one may exist.", "stages": [{"saddle_between": "the reactants' complex and the products' complex, by descents in DFT", "imaginary_mode_cm-1": "198i", "enthalpy_over_the_free_reactants_at_298_K_kJ_mol": {"ωB97M-V": 44.1, "PW6B95-D3(BJ)": 34.5, "PBE0-D3(BJ)": 26.5, "r²SCAN-D4": 34.8, "CCSD(T)": 32.2, "range": "17.6 kJ/mol, 51% of their mean size", "signs": "agree"}, "of_which_zero_point_kJ_mol": 0.8, "entropy_at_298_K_J_mol_K": -150.8, "parting": ["Mo–Cl 2.43 Å, order 0.65", "H–I 2.07 Å, order 0.32"], "forming": ["Mo–I 2.76 Å, order 0.79", "H–Cl 1.42 Å, order 0.63"], "charge_on_the_first_reactants_atoms_e": 0.06, "spin_on_them": 1.91, "structure_Å": "Mo 0.00 0.00 0.00; Cl 1.89 0.90 -1.24; Cl -0.08 -0.62 2.12; I -2.07 -0.77 -1.23; I -0.77 2.46 0.35; I 1.40 -2.28 -0.67; H 2.19 -0.49 -1.33"}]}], "rates": {"°C": [100, 200, 300, 400], "log10_rate_constant_cm3_per_molecule_and_s": {"ωB97M-V": [-20.5, -19.0, -18.0, -17.3], "PW6B95-D3(BJ)": [-19.1, -17.9, -17.1, -16.5], "PBE0-D3(BJ)": [-18.0, -17.0, -16.4, -15.9], "r²SCAN-D4": [-19.2, -18.0, -17.1, -16.5], "CCSD(T)": [-18.8, -17.7, -16.9, -16.3], "range": [2.5, 2.0, 1.6, 1.4]}, "ωB97M-V_log10_chance_per_collision": [-10.8, -9.4, -8.4, -7.7], "ωB97M-V_limited_at_300_°C_by": "a saddle", "ωB97M-V_tunnelling_factor_at_the_highest_saddle": [1.0, 1.0, 1.0, 1.0]}, "doubts": ["Some of these results are doubtful; see the notes after them."], "notes_on_the_results": {"doubts": ["On the potential the triplet saddle's descent towards the products stops in a strained form, about 46 kJ/mol over them. The way between the two wasn't sought, so the barrier may be higher."]}, "run_times": ["search over shapes, conformers and spins, with the learned potential OrbMol-v2, 4 runs (2 to 5 atoms): 7 to 23 s each on 4 vCPUs (AMD EPYC, Intel Xeon).", "ωB97X-D3(BJ) relaxations and vibrations, and single points in four functionals, in PySCF, 2 runs (5 atoms): 3,243 to 3,491 s each on 16 vCPUs (AMD EPYC).", "ωB97X-D3(BJ) relaxations and vibrations, and single points in four functionals, in PySCF, 2 runs (2 atoms): 8 to 11 s each on 4 vCPUs (AMD EPYC).", "search for a reaction's path, with the learned potential OrbMol-v2, 2 runs (7 atoms): 166 to 181 s each on 16 vCPUs (AMD EPYC).", "ωB97X-D3(BJ) saddle search and vibrations, and single points in four functionals, in PySCF (7 atoms): 5,054 s on 8 vCPUs (AMD EPYC).", "CCSD(T) in a triple-zeta basis, and MP2 in that and a quadruple-zeta one, in PySCF (7 atoms): 14,130 s on 32 vCPUs (Intel Xeon).", "CCSD(T) in a triple-zeta basis, and MP2 in that and a quadruple-zeta one, in PySCF, 2 runs (5 atoms): 4,292 to 7,544 s each on 16 vCPUs (AMD EPYC, Intel Xeon).", "CCSD(T) in a triple-zeta basis, and MP2 in that and a quadruple-zeta one, in PySCF, 2 runs (2 atoms): 4 to 5 s each on 4 vCPUs (AMD EPYC)."]}